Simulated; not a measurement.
{"material": "R-3m RbSmSe₂(10-14) on I-42d CuInTe₂(110)", "family": "junctions of semiconductors and insulators", "design": {"substrate": "CuInTe2", "film": "RbSmSe2", "fit": 1}, "method": "One abrupt interface between two stoichiometric slabs in vacuum, at 0 K, with the film strained to the substrate. Indices are on the axes of each space group's standard setting. Each crystal was relaxed beforehand in r²SCAN+rVV10 in VASP. The learned potential PET-MAD ranked its faces and endings, and with D3 chose the arrangement, and but for magnetic metals and some other magnets set the film's thinning and inner displacements and each slab's far face, which DFT holds as they are. r²SCAN+rVV10 in our DFT code (PAW, 480 eV, dipole correction) relaxed up to 6 Å on each side of the interface, and the same atoms of each slab alone, for up to three pairs of endings. The values are those of the pair with the highest work of separation less the cost of its two cuts, which is the potential's less what the bare slabs gain in DFT. Band edges are those of the unstrained bulk crystals in HSE06, plus any spin–orbit shift from r²SCAN in VASP, lined up by the atoms' potentials in each slab's middle, and followed to the interface along any field there.", "check_against_measurements": {"summary": "The valence offsets were compared with published measurements on 103 pairs, whatever face was measured, and the conduction offsets on 40, many of them derived from measured gaps. They were 0.91 and 0.93 eV off (root mean square). Half of the valence offsets were within 0.38 eV, but 19 missed by over 1 eV, and the worst by 3.9 eV. Sorted afterwards, those with a face that is said to be made neutral by a partly filled plane, or with a warning of a field, did no better than predicting no change, and those with a gap of over 6 eV were about 1.2 eV off. The work and the dipole are unchecked. About a fifth of the library was added after this comparison: most of its magnets, ordered alloys and semimetals, every crystal of over 24 atoms, and those with Pr, Nd or a noble gas.", "properties": {"valence offset": {"bar": "missed, with a mean error in a change of 0.92 eV, against a bar of 0.35 and 1.76 for predicting no change", "least_change_taken_as_resolved": "0.95 eV"}, "conduction offset": {"bar": "missed, with a mean error in a change of 0.70 eV, against a bar of 0.35 and 1.42 for predicting no change", "least_change_taken_as_resolved": "0.95 eV"}}}, "known_limit": "Where our DFT code holds a lanthanide's 4f shell in the core, it uses pslibrary's PAW files with an added f projector. That projector was set by agreement with VASP, so a repeat in VASP isn't wholly independent. Our DFT code often warns that a k-mesh, which is shifted off Γ, lacks the crystal's symmetry. For 107 bulk crystals with that warning, the HSE06 gaps were within 0.1 eV of VASP's. Its effect on the slabs is untested.", "warnings": ["The 4f electrons of Sm are held in the core, as for a trivalent atom, by pslibrary's PAW files with an added f projector that was set by agreement with VASP.", "Nothing tests how far the two crystals would react in time, or whether this interface could be grown. Other faces, endings or oxygen contents can give very different values."], "substrate": {"formula": "CuInTe2", "space_group": "I-42d", "lattice_lengths_A": [6.209, 6.209, 12.407], "face": "(110)", "cells_in_the_ending": 1, "outer_planes_before_relaxing": "CuInTe, Te at 0.3 Å, CuInTe at 2.3 Å, Te at 2.5 Å", "on_the_relaxed_bare_face": "each element's outermost atom lies at a depth of 0.0 Å for Te, 0.8 Å for In and 0.9 Å for Cu", "hse06_gap_eV": 0.83, "r2scan_rvv10_gap_without_spin_orbit_coupling_eV": 0.46, "spin_orbit_coupling_included": true, "bare_ionisation_energy_eV": 4.99, "bare_electron_affinity_eV": 4.16}, "film": {"formula": "RbSmSe2", "space_group": "R-3m", "lattice_lengths_A": [4.289, 4.289, 23.726], "face": "(10-14)", "cells_in_the_ending": 1, "outer_planes_before_relaxing": "RbSmSe, Se at 0.4 Å", "on_the_relaxed_bare_face": "each element's outermost atom lies at a depth of 0.0 Å for Rb, 0.0 Å for Se and 0.4 Å for Sm", "note": "The lattice lengths are the unstrained crystal's, and the bare levels the strained film's.", "hse06_gap_eV": 2.51, "r2scan_rvv10_gap_without_spin_orbit_coupling_eV": 2.19, "spin_orbit_coupling_included": true, "bare_ionisation_energy_eV": 4.9, "bare_electron_affinity_eV": 2.39}, "fit": "4 cells of RbSmSe₂(10-14) on 3 of CuInTe₂(110), with [1-210] along [1-10], in 163.4 Å² and 228 atoms; the film is strained by +2.4% and −0.3% in the plane and +0.0% along its normal", "values": {"valence_offset_eV": -1.06, "conduction_offset_eV": 0.62, "work_of_separation_J_per_m2": 0.44, "shortest_distance_across_A": 2.44, "interface_dipole_eV": -1.15, "alignment": "straddling (type I), with the lower conduction edge in CuInTe₂ and the higher valence edge in CuInTe₂"}, "standard_errors": {}, "definitions": {"valence_offset_eV": "The film's valence edge less the substrate's.", "conduction_offset_eV": "The film's conduction edge less the substrate's.", "work_of_separation_J_per_m2": "The energy to part the interface into two relaxed slabs, with the film still strained.", "shortest_distance_across_A": "The shortest distance between an atom of the substrate and one of the film.", "interface_dipole_eV": "How far joining raises the film's levels against the substrate's, from where a common vacuum level puts them."}, "search": ["the learned potential PET-MAD, with D3's dispersion, relaxed 32 placings, and has a work of separation of 0.46 J/m² for this one", "CuInTe₂ ends, before relaxing and in one cell of its face, in CuInTe, Te at 0.3 Å, CuInTe at 2.3 Å, Te at 2.5 Å", "RbSmSe₂ ends, before relaxing and in one cell of its face, in RbSmSe, Se at 0.4 Å", "the potential has no spin, and was given Y in place of Sm"], "other_endings": [], "bonding": "shortest distance across 2.44 Å (Se–Cu, the film's atom first); contacts within 1.17 times their covalent radii and 0.7 Å of both atoms' shortest: Se–Cu 0.6 per nm² at 2.44 Å, Se–In 1.8 per nm² at 2.68–2.86 Å, Sm–Te 2.4 per nm² at 3.15–3.33 Å, Rb–Te 1.2 per nm² at 3.28–3.31 Å", "structure": {"cell_A": [[5.073, 7.167, 0.0], [-17.727, 7.167, 0.0], [0.0, 0.0, 56.0]], "symbols": "Te Cu In Te Te Cu In Te Te Cu In Te Te Cu In Te Te Cu In Te Te Cu In Te Te Cu In Te Te Cu In Te Te Cu In Te Te Cu In Te Te Cu In Te Te Cu In Te Te Cu In Te Te Cu In Te Te Cu In Te Te Cu In Te Te Cu In Te Te Cu In Te Te Cu In Te Te Cu In Te Te Cu In Te Te Cu In Te Te Cu In Te Te Cu In Te Te Cu In Te Te Cu In Te Te Cu In Te Te Cu In Te Te Cu In Te Te Cu In Te Te Cu In Te Te Cu In Te Te Cu In Te Se Rb Sm Se Se Rb Sm Se Se Rb Sm Se Se Rb Sm Se Se Rb Sm Se Se Rb Sm Se Se Rb Sm Se Se Rb Sm Se Se Rb Sm Se Se Rb Sm Se Se Rb Sm Se Se Rb Sm Se Se Rb Sm Se Se Rb Sm Se Se Rb Sm Se Se Rb Sm Se Se Rb Sm Se Se Rb Sm Se Se Rb Sm Se Se Rb Sm Se Se Rb Sm Se Se Rb Sm Se Se Rb Sm Se Se Rb Sm Se", "substrate_atoms": 132, "positions_from_the_learned_potential_A": [[-10.14, 9.96, 7.72], [-7.97, 11.02, 8.53], [-3.05, 7.35, 8.55], [-12.91, 6.18, 7.61], [-6.37, 9.68, 9.94], [-6.12, 7.07, 9.88], [-8.87, 3.65, 10.07], [-11.19, 13.59, 10.24], [-12.57, 6.36, 12.09], [-2.52, 7.16, 12.23], [-7.59, 10.72, 12.25], [-10.21, 9.73, 12.39], [-11.48, 13.32, 14.29], [-8.86, 3.58, 14.44], [-6.33, 7.17, 14.44], [-6.24, 9.98, 14.59], [-10.04, 9.98, 16.48], [-7.59, 10.75, 16.63], [-2.53, 7.17, 16.63], [-12.75, 6.15, 16.78], [-6.41, 9.73, 18.68], [-6.33, 7.17, 18.83], [-8.86, 3.58, 18.83], [-11.3, 13.56, 18.98], [-12.57, 6.39, 20.87], [-2.53, 7.17, 21.02], [-7.59, 10.75, 21.02], [-10.21, 9.73, 21.18], [-11.47, 13.32, 23.07], [-8.86, 3.58, 23.22], [-6.33, 7.17, 23.22], [-6.24, 9.98, 23.37], [-10.05, 9.96, 25.29], [-7.59, 10.78, 25.45], [-2.57, 7.22, 25.34], [-12.78, 6.21, 25.63], [-6.32, 9.67, 27.41], [-6.37, 7.1, 27.54], [-8.81, 3.57, 27.56], [-11.23, 13.55, 27.85], [-12.42, 6.37, 29.79], [-9.93, 7.05, 30.15], [-7.35, 10.75, 29.77], [-9.99, 9.66, 29.82], [-0.02, 2.8, 7.72], [2.16, 3.86, 8.53], [-10.65, 7.35, 8.55], [2.29, 6.18, 7.61], [-13.97, 9.68, 9.94], [-13.72, 7.07, 9.88], [-11.4, 10.81, 10.07], [-1.06, 6.42, 10.24], [2.63, 6.36, 12.09], [-10.12, 7.16, 12.23], [-15.19, 10.72, 12.25], [-0.08, 2.56, 12.39], [-1.35, 6.15, 14.29], [-11.39, 10.75, 14.44], [-13.93, 7.17, 14.44], [-13.84, 9.98, 14.59], [0.09, 2.81, 16.48], [2.54, 3.58, 16.63], [-10.13, 7.17, 16.63], [2.45, 6.15, 16.78], [-14.01, 9.73, 18.68], [-13.93, 7.17, 18.83], [-11.39, 10.75, 18.83], [-1.17, 6.39, 18.98], [2.63, 6.39, 20.87], [-10.13, 7.17, 21.02], [2.54, 3.58, 21.02], [-0.08, 2.56, 21.18], [-1.35, 6.15, 23.07], [-11.39, 10.75, 23.22], [-13.93, 7.17, 23.22], [-13.84, 9.98, 23.37], [0.2, 2.75, 25.18], [-15.07, 10.66, 25.56], [-10.12, 7.13, 25.47], [2.53, 6.08, 25.5], [-14.08, 9.82, 27.82], [-13.83, 7.23, 27.79], [-11.41, 10.73, 27.63], [-1.12, 6.34, 27.55], [2.26, 6.79, 29.66], [-0.42, 0.21, 29.21], [1.98, 4.08, 29.79], [-0.43, 2.7, 29.72], [-2.54, 9.96, 7.72], [-5.44, 3.86, 8.53], [4.55, 7.35, 8.55], [-5.31, 6.18, 7.61], [-3.84, 2.51, 9.94], [1.48, 7.07, 9.88], [-1.27, 3.65, 10.07], [-8.66, 6.42, 10.24], [-4.97, 6.36, 12.09], [-12.65, 14.33, 12.23], [-5.06, 3.55, 12.25], [-2.61, 9.73, 12.39], [-8.95, 6.15, 14.29], [-1.26, 3.58, 14.44], [1.27, 7.17, 14.44], [-3.71, 2.81, 14.59], [-2.44, 9.98, 16.48], [-5.06, 3.58, 16.63], [-0.0, 0.0, 16.63], [-5.15, 6.15, 16.78], [-3.88, 2.56, 18.68], [1.27, 7.17, 18.83], [-1.26, 3.58, 18.83], [-8.77, 6.39, 18.98], [-4.97, 6.39, 20.87], [-0.0, 0.0, 21.02], [-5.06, 3.58, 21.02], [-2.61, 9.73, 21.18], [-8.95, 6.15, 23.07], [-1.26, 3.58, 23.22], [1.27, 7.17, 23.22], [-3.71, 2.81, 23.37], [-2.44, 9.99, 25.2], [-5.1, 3.63, 25.34], [-12.6, 14.3, 25.45], [-5.15, 6.16, 25.51], [-3.97, 2.58, 27.35], [1.28, 7.22, 27.36], [-1.41, 3.61, 27.26], [-8.79, 6.36, 27.84], [-5.17, 6.22, 29.61], [-2.87, 7.03, 29.21], [-4.99, 3.49, 29.84], [-2.49, 9.48, 29.71], [-0.58, 8.55, 48.39], [-11.74, 13.76, 48.38], [-2.95, 2.16, 47.93], [-0.06, 2.8, 47.96], [-2.87, 2.11, 45.19], [-3.85, 5.49, 45.11], [0.01, 2.75, 45.1], [-12.36, 14.2, 44.89], [2.48, 6.35, 42.2], [-3.53, 2.61, 42.0], [-17.46, 7.08, 42.0], [-4.46, 6.02, 41.81], [-12.37, 14.18, 39.05], [-0.66, 3.26, 38.86], [-4.45, 5.94, 38.85], [-4.12, 3.09, 38.67], [-1.93, 9.57, 35.97], [-0.28, 0.34, 35.86], [-4.17, 3.08, 35.8], [-1.35, 3.72, 35.57], [-4.09, 2.99, 32.47], [-4.9, 6.89, 32.79], [-1.18, 3.6, 32.74], [-0.94, 0.79, 32.78], [-10.71, 10.34, 48.39], [-4.15, 8.39, 48.38], [-8.01, 11.12, 47.93], [-10.19, 4.6, 47.96], [-7.93, 11.06, 45.19], [-13.98, 7.28, 45.11], [-10.12, 4.55, 45.1], [-4.76, 8.83, 44.89], [-7.65, 8.15, 42.2], [-8.59, 11.56, 42.0], [-4.79, 8.87, 42.0], [-14.59, 7.81, 41.81], [-4.78, 8.8, 39.05], [-10.79, 5.05, 38.86], [-14.58, 7.74, 38.85], [-9.18, 12.05, 38.67], [-12.07, 11.38, 36.02], [-5.48, 9.41, 35.73], [-9.25, 12.08, 35.8], [-11.44, 5.56, 35.57], [-9.34, 12.12, 33.04], [-15.21, 8.03, 31.99], [-11.64, 5.8, 32.72], [-6.35, 10.04, 32.15], [-3.12, 4.97, 48.39], [-14.28, 10.18, 48.38], [-0.41, 5.74, 47.93], [2.48, 6.39, 47.96], [-0.34, 5.69, 45.19], [-1.32, 9.08, 45.11], [2.55, 6.34, 45.1], [-14.89, 10.62, 44.89], [-0.06, 2.77, 42.2], [-0.99, 6.19, 42.0], [-14.92, 10.66, 42.0], [-1.93, 9.6, 41.81], [-14.91, 10.59, 39.05], [1.88, 6.85, 38.86], [-1.92, 9.53, 38.85], [-1.59, 6.67, 38.67], [-4.48, 5.97, 35.97], [2.27, 3.9, 35.76], [-1.58, 6.64, 35.7], [1.23, 7.37, 35.56], [-1.44, 6.54, 32.85], [-7.72, 3.31, 32.85], [1.42, 7.22, 32.71], [1.71, 4.23, 32.51], [-13.25, 6.76, 48.39], [-6.68, 4.8, 48.38], [-10.54, 7.53, 47.93], [-7.65, 8.18, 47.96], [-10.47, 7.48, 45.19], [-11.45, 10.87, 45.11], [-7.58, 8.13, 45.1], [-7.3, 5.24, 44.89], [-10.19, 4.56, 42.2], [-11.12, 7.98, 42.0], [-7.32, 5.29, 42.0], [-12.06, 11.39, 41.81], [-7.32, 5.22, 39.05], [-8.25, 8.64, 38.86], [-12.05, 11.32, 38.85], [-11.72, 8.47, 38.67], [-14.62, 7.79, 36.02], [-8.0, 5.84, 35.7], [-11.82, 8.49, 35.83], [-8.9, 9.13, 35.6], [-11.97, 8.63, 33.06], [-12.57, 11.87, 32.16], [-9.19, 9.25, 32.81], [-8.86, 6.46, 32.26]], "relaxed_positions_A": [[-10.14, 9.96, 7.72], [-7.97, 11.02, 8.53], [-3.05, 7.35, 8.55], [-12.91, 6.18, 7.61], [-6.37, 9.68, 9.94], [-6.12, 7.07, 9.88], [-8.87, 3.65, 10.07], [-11.19, 13.59, 10.24], [-12.57, 6.36, 12.09], [-2.52, 7.16, 12.23], [-7.59, 10.72, 12.25], [-10.21, 9.73, 12.39], [-11.48, 13.32, 14.29], [-8.86, 3.58, 14.44], [-6.33, 7.17, 14.44], [-6.24, 9.98, 14.59], [-10.04, 9.98, 16.48], [-7.59, 10.75, 16.63], [-2.53, 7.17, 16.63], [-12.75, 6.15, 16.78], [-6.41, 9.73, 18.68], [-6.33, 7.17, 18.83], [-8.86, 3.58, 18.83], [-11.3, 13.56, 18.98], [-12.57, 6.39, 20.87], [-2.53, 7.17, 21.02], [-7.59, 10.75, 21.02], [-10.21, 9.73, 21.18], [-11.47, 13.32, 23.07], [-8.86, 3.58, 23.22], [-6.33, 7.17, 23.22], [-6.24, 9.98, 23.37], [-10.04, 9.96, 25.28], [-7.59, 10.77, 25.45], [-2.58, 7.21, 25.35], [-12.77, 6.19, 25.61], [-6.33, 9.67, 27.42], [-6.36, 7.11, 27.53], [-8.82, 3.6, 27.56], [-11.19, 13.53, 27.83], [-12.42, 6.39, 29.78], [-9.91, 7.04, 30.16], [-7.37, 10.77, 29.78], [-9.99, 9.66, 29.81], [-0.02, 2.8, 7.72], [2.16, 3.86, 8.53], [-10.65, 7.35, 8.55], [2.29, 6.18, 7.61], [-13.97, 9.68, 9.94], [-13.72, 7.07, 9.88], [-11.4, 10.81, 10.07], [-1.06, 6.42, 10.24], [2.63, 6.36, 12.09], [-10.12, 7.16, 12.23], [-15.19, 10.72, 12.25], [-0.08, 2.56, 12.39], [-1.35, 6.15, 14.29], [-11.39, 10.75, 14.44], [-13.93, 7.17, 14.44], [-13.84, 9.98, 14.59], [0.09, 2.81, 16.48], [2.54, 3.58, 16.63], [-10.13, 7.17, 16.63], [2.45, 6.15, 16.78], [-14.01, 9.73, 18.68], [-13.93, 7.17, 18.83], [-11.39, 10.75, 18.83], [-1.17, 6.39, 18.98], [2.63, 6.39, 20.87], [-10.13, 7.17, 21.02], [2.54, 3.58, 21.02], [-0.08, 2.56, 21.18], [-1.35, 6.15, 23.07], [-11.39, 10.75, 23.22], [-13.93, 7.17, 23.22], [-13.84, 9.98, 23.37], [0.2, 2.75, 25.17], [-15.09, 10.67, 25.55], [-10.11, 7.13, 25.47], [2.53, 6.08, 25.5], [-14.1, 9.8, 27.8], [-13.8, 7.23, 27.75], [-11.43, 10.72, 27.61], [-1.09, 6.34, 27.55], [2.32, 6.78, 29.65], [-0.4, 0.21, 29.12], [2.0, 4.08, 29.81], [-0.4, 2.67, 29.7], [-2.54, 9.96, 7.72], [-5.44, 3.86, 8.53], [4.55, 7.35, 8.55], [-5.31, 6.18, 7.61], [-3.84, 2.51, 9.94], [1.48, 7.07, 9.88], [-1.27, 3.65, 10.07], [-8.66, 6.42, 10.24], [-4.97, 6.36, 12.09], [-12.65, 14.33, 12.23], [-5.06, 3.55, 12.25], [-2.61, 9.73, 12.39], [-8.95, 6.15, 14.29], [-1.26, 3.58, 14.44], [1.27, 7.17, 14.44], [-3.71, 2.81, 14.59], [-2.44, 9.98, 16.48], [-5.06, 3.58, 16.63], [0.0, 0.0, 16.63], [-5.15, 6.15, 16.78], [-3.88, 2.56, 18.68], [1.27, 7.17, 18.83], [-1.26, 3.58, 18.83], [-8.77, 6.39, 18.98], [-4.97, 6.39, 20.87], [0.0, 0.0, 21.02], [-5.06, 3.58, 21.02], [-2.61, 9.73, 21.18], [-8.95, 6.15, 23.07], [-1.26, 3.58, 23.22], [1.27, 7.17, 23.22], [-3.71, 2.81, 23.37], [-2.45, 10.0, 25.2], [-5.11, 3.62, 25.34], [-12.59, 14.3, 25.45], [-5.16, 6.14, 25.51], [-3.98, 2.58, 27.36], [1.3, 7.23, 27.37], [-1.41, 3.6, 27.26], [-8.77, 6.37, 27.85], [-5.13, 6.3, 29.6], [-2.85, 7.08, 29.12], [-5.03, 3.56, 29.83], [-2.51, 9.5, 29.71], [-0.65, 8.6, 48.52], [-11.81, 13.81, 48.51], [-3.01, 2.2, 48.06], [-0.12, 2.85, 48.09], [-2.94, 2.15, 45.33], [-3.92, 5.54, 45.25], [-0.05, 2.8, 45.23], [-12.43, 14.25, 45.03], [2.41, 6.4, 42.33], [-3.6, 2.65, 42.14], [-17.52, 7.12, 42.14], [-4.53, 6.06, 41.95], [-12.44, 14.22, 39.18], [-0.72, 3.31, 38.99], [-4.52, 5.99, 38.99], [-4.19, 3.14, 38.8], [-1.99, 9.62, 36.04], [-0.33, 0.37, 35.96], [-4.2, 3.1, 35.9], [-1.34, 3.73, 35.66], [-4.14, 3.04, 32.49], [-4.98, 6.81, 32.84], [-1.2, 3.62, 32.79], [-0.92, 0.79, 32.85], [-10.78, 10.39, 48.52], [-4.21, 8.43, 48.51], [-8.07, 11.16, 48.06], [-10.26, 4.64, 48.09], [-8.0, 11.11, 45.33], [-14.05, 7.33, 45.25], [-10.18, 4.59, 45.23], [-4.83, 8.87, 45.03], [-7.72, 8.19, 42.33], [-8.66, 11.61, 42.14], [-4.86, 8.92, 42.14], [-14.66, 7.85, 41.95], [-4.85, 8.85, 39.18], [-10.86, 5.1, 38.99], [-14.65, 7.78, 38.99], [-9.25, 12.09, 38.8], [-12.14, 11.42, 36.08], [-5.49, 9.4, 35.82], [-9.28, 12.1, 35.88], [-11.42, 5.54, 35.66], [-9.37, 12.13, 33.07], [-15.21, 8.04, 32.05], [-11.62, 5.77, 32.76], [-6.3, 9.99, 32.11], [-3.18, 5.01, 48.52], [-14.34, 10.22, 48.51], [-0.48, 5.79, 48.06], [2.41, 6.43, 48.09], [-0.4, 5.73, 45.33], [-1.38, 9.12, 45.25], [2.48, 6.38, 45.23], [-14.96, 10.66, 45.03], [-0.12, 2.82, 42.33], [-1.06, 6.23, 42.14], [-14.99, 10.71, 42.14], [-1.99, 9.65, 41.95], [-14.98, 10.64, 39.18], [1.81, 6.89, 38.99], [-1.98, 9.57, 38.99], [-1.66, 6.72, 38.8], [-4.54, 6.01, 36.04], [2.23, 3.93, 35.83], [-1.62, 6.67, 35.78], [1.24, 7.36, 35.66], [-1.5, 6.59, 32.89], [-7.74, 3.24, 32.89], [1.4, 7.25, 32.76], [1.73, 4.23, 32.55], [-13.32, 6.81, 48.52], [-6.75, 4.85, 48.51], [-10.61, 7.58, 48.06], [-7.72, 8.22, 48.09], [-10.54, 7.53, 45.33], [-11.51, 10.91, 45.25], [-7.65, 8.17, 45.23], [-7.37, 5.29, 45.03], [-10.26, 4.61, 42.33], [-11.19, 8.03, 42.14], [-7.39, 5.33, 42.14], [-12.12, 11.44, 41.95], [-7.38, 5.26, 39.18], [-8.32, 8.68, 38.99], [-12.11, 11.36, 38.99], [-11.79, 8.51, 38.8], [-14.68, 7.83, 36.08], [-8.02, 5.83, 35.79], [-11.84, 8.51, 35.9], [-8.89, 9.12, 35.68], [-11.98, 8.63, 33.07], [-12.57, 11.86, 32.21], [-9.15, 9.23, 32.83], [-8.81, 6.4, 32.25]], "largest_force_eV_per_A": 0.042}, "run_times": ["structure search with the learned potential PET-MAD and D3 (228 atoms): 346 s on 16 vCPUs (AMD EPYC).", "r²SCAN+rVV10 potentials and edges of a bulk crystal in our DFT code, 2 runs (4 to 8 atoms): 5 to 7 s each on 16 vCPUs (AMD EPYC).", "HSE06 band edges of a bulk crystal in our DFT code (8 atoms): 14 s on 16 vCPUs (AMD EPYC).", "HSE06 band edges of a bulk crystal in our DFT code (4 atoms): 21 s on 16 vCPUs (AMD EPYC).", "r²SCAN+rVV10 relaxation of a slab in our DFT code (228 atoms): 1,564 s on 60 vCPUs (Intel Xeon).", "r²SCAN+rVV10 single point of a slab in our DFT code (228 atoms): 1,146 s on 60 vCPUs (Intel Xeon).", "r²SCAN+rVV10 relaxation of a slab in our DFT code, 2 runs (96 to 132 atoms): 328 to 555 s each on 16 vCPUs (Intel Xeon).", "r²SCAN+rVV10 single point of a slab in our DFT code, 2 runs (96 to 132 atoms): 240 to 241 s each on 16 vCPUs (AMD EPYC, Intel Xeon).", "r²SCAN+rVV10 relaxation of a slab in our DFT code, with no result as it stopped with an error, 2 runs: 806 to 1,079 s each on 16 vCPUs (AMD EPYC)."]}